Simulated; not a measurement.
{"formula": "SrV2O2F8", "space_group": "C2/m", "property": "lattice thermal conductivity", "of": {"temperature_K": 300}, "method": {"name": "harmonic phonons by finite displacements in r²SCAN+rVV10", "program": "Our DFT code for the forces and phonopy 4.13 for the interpolation, with our own scripts for the force constants and sums", "known_error": "In our tests of r²SCAN, 11 of 136 crystals with a measured structure had an imaginary mode, and in 7 crystals whose lowest mode was at 20i to 73i cm⁻¹, VASP's lay within 9 cm⁻¹ of it."}, "notes": ["The remaining notes are on the crystal's structure and ground state.", "In our tests on thirteen oxides of pentavalent V, the gap in r²SCAN was from 13% narrower than the measured one to 30% wider, and more often wider."], "caution": "Some of these results are doubtful; see the notes after them.", "structure": {"cell": {"a": 7.466, "b": 7.638, "c": 7.207, "beta": 116.1}, "sites": [["Sr", "2a", 0, 0, 0], ["V", "4i", 0.3461, 0, 0.7369], ["O", "4i", 0.3223, 0, 0.5116], ["F", "4i", 0.0954, 0, 0.7103], ["F", "4i", 0.3801, 0, 0.0963], ["F", "8j", 0.1433, 0.2683, 0.2048]], "relaxed_in": "r²SCAN+rVV10", "starting_structure": "a guess, made by putting other elements into another crystal's structure, and relaxing or resizing it with learned potentials"}, "values": {"conductivity_W_per_m_K": null}, "ground_state": {"method": "r²SCAN+rVV10", "program": "our DFT code", "energy_above_hull_meV_per_atom": 0, "magnetic_order": "none"}, "notes_on_the_results": {"notes": ["No conductivity was calculated, since the Boltzmann equation needs every phonon to be real.", "There are imaginary modes at 2 of the 6 wavevectors that were calculated. The lowest calculated mode is 48i cm⁻¹ at Γ. It has 93% of its kinetic energy on F. F moves furthest. So the crystal would distort at 0 K, unless zero-point motion prevents it. Heat can make such a structure stable, which harmonic phonons can't show."]}, "run_times": {"this_property": ["Our DFT code, r²SCAN+rVV10 single point, 27 runs (13 atoms, 72 k-points): 13 to 21 s each on 4 vCPUs (AMD EPYC), summing to 8.1 min.", "Our DFT code, r²SCAN+rVV10 single point, 81 runs (26 atoms, 36 k-points): 8 to 17 s each on 16 vCPUs, summing to 16 min.", "Our DFT code, r²SCAN DFPT permittivity and Born charges with their ground state (13 atoms, 54 k-points, further k-points of its own for the field's response): 16 s on 16 vCPUs (AMD EPYC).", "phonopy, phonon spectrum and thermal properties from given force constants (13 atoms): 3 s on 4 vCPUs (AMD EPYC).", "phonopy, phonon density of states from given force constants (13 atoms): 3 s on 4 vCPUs (AMD EPYC).", "Together these used 4.8 vCPU-hours."]}}